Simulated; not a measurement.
{"material": "F-43m BN(110) on P-4m2 AlInP₂(100) [zincblende (110)]", "family": "junctions of semiconductors and insulators", "design": {"substrate": "AlInP2", "film": "BN F-43m", "fit": 1}, "method": "One abrupt interface between two stoichiometric slabs in vacuum, at 0 K, with the film strained to the substrate. Indices are on the axes of each space group's standard setting. Each crystal was relaxed beforehand in r²SCAN+rVV10 in VASP. The learned potential PET-MAD ranked its faces and endings, and with D3 chose the arrangement, and but for magnetic metals and some other magnets set the film's thinning and inner displacements and each slab's far face, which DFT holds as they are. r²SCAN+rVV10 in our DFT code (PAW, 480 eV, dipole correction) relaxed up to 6 Å on each side of the interface, and the same atoms of each slab alone, for up to three pairs of endings. The values are those of the pair with the highest work of separation less the cost of its two cuts, which is the potential's less what the bare slabs gain in DFT. Band edges are those of the unstrained bulk crystals in HSE06, plus any spin–orbit shift from r²SCAN in VASP, lined up by the atoms' potentials in each slab's middle, and followed to the interface along any field there.", "check_against_measurements": {"summary": "The valence offsets were compared with published measurements on 103 pairs, whatever face was measured, and the conduction offsets on 40, many of them derived from measured gaps. They were 0.91 and 0.93 eV off (root mean square). Half of the valence offsets were within 0.38 eV, but 19 missed by over 1 eV, and the worst by 3.9 eV. Sorted afterwards, those with a face that is said to be made neutral by a partly filled plane, or with a warning of a field, did no better than predicting no change, and those with a gap of over 6 eV were about 1.2 eV off. The work and the dipole are unchecked. About a fifth of the library was added after this comparison: most of its magnets, ordered alloys and semimetals, every crystal of over 24 atoms, and those with Pr, Nd or a noble gas.", "properties": {"valence offset": {"bar": "missed, with a mean error in a change of 0.92 eV, against a bar of 0.35 and 1.76 for predicting no change", "least_change_taken_as_resolved": "0.95 eV"}, "conduction offset": {"bar": "missed, with a mean error in a change of 0.70 eV, against a bar of 0.35 and 1.42 for predicting no change", "least_change_taken_as_resolved": "0.95 eV"}}}, "known_limit": "Our DFT code often warns that a k-mesh, which is shifted off Γ, lacks the crystal's symmetry. For 107 bulk crystals with that warning, the HSE06 gaps were within 0.1 eV of VASP's. Its effect on the slabs is untested.", "warnings": ["Under this face, AlInP₂'s ordered cell has planes with unlike shares of In and Al, where a random alloy's are alike. So its bare levels and the values belong to this ordering and ending, and needn't be the alloy's.", "AlInP₂ is a small ordered cell, which stands for a crystal whose mixed atoms are usually disordered. Its gap and band edges may differ from a random one's by a few tenths of an eV.", "Nothing tests how far the two crystals would react in time, or whether this interface could be grown. Other faces, endings or oxygen contents can give very different values."], "substrate": {"formula": "AlInP2", "space_group": "P-4m2", "lattice_lengths_A": [4.0, 4.0, 5.688], "face": "(100)", "cells_in_the_ending": 1, "outer_planes_before_relaxing": "InP, AlP at 2.0 Å", "on_the_relaxed_bare_face": "each element's outermost atom lies at a depth of 0.0 Å for P, 0.6 Å for In and 2.1 Å for Al", "hse06_gap_eV": 2.19, "r2scan_rvv10_gap_without_spin_orbit_coupling_eV": 1.84, "spin_orbit_coupling_included": true, "bare_ionisation_energy_eV": 5.78, "bare_electron_affinity_eV": 3.59}, "film": {"formula": "BN", "space_group": "F-43m", "lattice_lengths_A": [3.611, 3.611, 3.611], "face": "(110)", "cells_in_the_ending": 1, "outer_planes_before_relaxing": "BN, BN at 1.3 Å, BN at 2.6 Å", "on_the_relaxed_bare_face": "each element's outermost atom lies at a depth of 0.0 Å for N and 0.2 Å for B", "note": "The lattice lengths are the unstrained crystal's, and the bare levels the strained film's.", "hse06_gap_eV": 5.79, "r2scan_rvv10_gap_without_spin_orbit_coupling_eV": 4.96, "spin_orbit_coupling_included": false, "bare_ionisation_energy_eV": 7.86, "bare_electron_affinity_eV": 2.07}, "fit": "8 cells of BN(110) on 3 of AlInP₂(100), with [001] along [011], in 68.2 Å² and 236 atoms; the film is strained by −3.5% and −4.1% in the plane and +0.8% along its normal", "values": {"valence_offset_eV": -2.22, "conduction_offset_eV": 1.38, "work_of_separation_J_per_m2": 0.27, "shortest_distance_across_A": 3.07, "interface_dipole_eV": -0.14, "alignment": "straddling (type I), with the lower conduction edge in AlInP₂ and the higher valence edge in AlInP₂"}, "standard_errors": {}, "definitions": {"valence_offset_eV": "The film's valence edge less the substrate's.", "conduction_offset_eV": "The film's conduction edge less the substrate's.", "work_of_separation_J_per_m2": "The energy to part the interface into two relaxed slabs, with the film still strained.", "shortest_distance_across_A": "The shortest distance between an atom of the substrate and one of the film.", "interface_dipole_eV": "How far joining raises the film's levels against the substrate's, from where a common vacuum level puts them."}, "search": ["the learned potential PET-MAD, with D3's dispersion, relaxed 32 placings of 2 pairs of endings, and has a work of separation of 0.30 J/m² for this one", "AlInP₂ ends, before relaxing and in one cell of its face, in InP, AlP at 2.0 Å", "BN ends, before relaxing and in one cell of its face, in BN, BN at 1.3 Å, BN at 2.6 Å", "AlInP₂'s indices are on its ordered cell's axes, and its (100) is the (110) face of its parent zincblende"], "other_endings": ["in the same DFT with AlInP₂ ending in AlP, InP at 2.0 Å, which ranks 0.04 J/m² behind: valence offset −1.76 eV, conduction offset +1.85 eV, dipole +0.16 eV and work of separation 0.22 J/m², with a bare ionisation energy of 5.94 eV for AlInP₂ and N–P nearest across (its joined cell's furthest atom, of P, moved 0.59 Å)"], "bonding": "shortest distance across 3.07 Å (N–P, the film's atom first); contacts within 1.17 times their covalent radii and 0.7 Å of both atoms' shortest: none", "structure": {"cell_A": [[4.0, 5.688, 0.0], [-7.999, 5.688, 0.0], [0.0, 0.0, 48.0]], "symbols": "Al P In P Al P In P Al P In P Al P In P Al P In P Al P In P Al P In P Al P In P Al P In P Al P In P Al P In P Al P In P Al P In P Al P In P Al P In P B N B N B N B N B N B N B N B N B N B N B N B N B N B N B N B N B N B N B N B N B N B N B N B N B N B N B N B N B N B N B N B N B N B N B N B N B N B N B N B N B N B N B N B N B N B N B N B N B N B N B N B N B N B N B N B N B N B N B N B N B N B N B N B N B N B N B N B N B N B N B N B N B N B N B N B N B N B N B N B N B N B N B N B N B N B N B N B N", "substrate_atoms": 60, "positions_from_the_learned_potential_A": [[-2.0, 8.16, 7.57], [-4.0, 7.14, 6.9], [-4.0, 5.71, 9.02], [-2.0, 9.85, 9.19], [-2.0, 8.52, 11.17], [-4.0, 7.21, 11.11], [-4.0, 5.69, 13.14], [-2.0, 9.83, 13.14], [-2.0, 8.53, 15.14], [-4.0, 7.24, 15.14], [-4.0, 5.69, 17.14], [-2.0, 9.83, 17.14], [-2.0, 8.53, 19.14], [-4.0, 7.24, 19.14], [-4.0, 5.71, 21.15], [-1.99, 9.82, 21.12], [-1.99, 8.57, 23.18], [-3.99, 7.26, 23.18], [-3.99, 5.36, 24.84], [-2.0, 9.68, 25.24], [-6.0, 8.16, 7.57], [-0.0, 1.45, 6.9], [0.0, 0.02, 9.02], [2.0, 4.16, 9.19], [-6.0, 8.52, 11.17], [0.0, 1.53, 11.11], [0.0, 0.0, 13.14], [2.0, 4.14, 13.14], [-6.0, 8.53, 15.14], [0.0, 1.55, 15.14], [0.0, 0.0, 17.14], [2.0, 4.14, 17.14], [-6.0, 8.53, 19.14], [0.0, 1.55, 19.14], [-4.0, 11.37, 21.13], [2.0, 4.11, 21.15], [1.99, 2.84, 23.21], [-0.01, 1.54, 23.16], [-4.03, 10.99, 24.79], [1.98, 3.95, 25.28], [-2.0, 2.47, 7.57], [-0.0, 7.14, 6.9], [0.0, 5.71, 9.02], [-2.0, 4.16, 9.19], [-2.0, 2.83, 11.17], [0.0, 7.21, 11.11], [0.0, 5.69, 13.14], [-2.0, 4.14, 13.14], [-2.0, 2.84, 15.14], [0.0, 7.24, 15.14], [0.0, 5.69, 17.14], [-2.0, 4.14, 17.14], [-2.0, 2.84, 19.14], [0.0, 7.24, 19.14], [0.0, 5.68, 21.13], [-2.01, 4.13, 21.11], [-2.0, 2.86, 23.13], [-0.0, 7.23, 23.15], [-0.0, 5.33, 24.79], [-2.0, 3.95, 25.19], [-3.48, 4.4, 40.86], [-2.09, 4.23, 41.1], [-1.58, 4.96, 39.82], [-2.08, 6.38, 39.79], [-1.58, 7.09, 38.47], [-2.08, 4.25, 38.49], [-1.59, 4.96, 37.21], [-2.08, 6.39, 37.21], [-3.59, 4.25, 35.92], [-2.08, 4.25, 35.92], [-1.59, 4.96, 34.63], [-2.08, 6.39, 34.63], [-1.59, 7.09, 33.35], [-2.08, 4.25, 33.35], [-1.59, 4.96, 32.06], [-2.08, 6.39, 32.06], [-1.58, 7.09, 30.8], [-2.08, 4.25, 30.78], [-1.58, 4.95, 29.48], [-2.09, 6.37, 29.48], [-1.48, 7.23, 28.41], [-2.09, 4.24, 28.19], [-1.48, 7.24, 40.86], [-0.09, 7.07, 41.1], [0.42, 7.8, 39.82], [-4.08, 3.53, 39.79], [-3.58, 4.25, 38.47], [-0.08, 7.1, 38.49], [0.41, 7.8, 37.21], [-4.08, 3.54, 37.21], [-1.59, 7.09, 35.92], [-0.08, 7.1, 35.92], [0.41, 7.8, 34.63], [-4.08, 3.54, 34.63], [-3.59, 4.25, 33.35], [-0.08, 7.1, 33.35], [0.41, 7.8, 32.06], [-4.08, 3.54, 32.06], [-3.58, 4.24, 30.8], [-0.08, 7.09, 30.77], [0.41, 7.8, 29.45], [-4.09, 3.52, 29.48], [-3.48, 4.39, 28.41], [-0.1, 7.06, 28.14], [-1.48, 2.97, 40.86], [-0.09, 2.81, 41.1], [0.42, 3.54, 39.82], [-0.08, 4.95, 39.79], [0.42, 5.67, 38.47], [-0.08, 2.83, 38.49], [0.41, 3.54, 37.21], [-0.08, 4.96, 37.21], [-1.59, 2.82, 35.92], [-0.08, 2.83, 35.92], [0.41, 3.54, 34.63], [-0.08, 4.96, 34.63], [0.41, 5.67, 33.35], [-0.08, 2.83, 33.35], [0.41, 3.54, 32.06], [-0.08, 4.96, 32.06], [0.42, 5.66, 30.79], [-0.07, 2.83, 30.77], [0.41, 3.54, 29.45], [-0.08, 4.96, 29.47], [0.52, 5.82, 28.41], [-0.1, 2.8, 28.16], [0.52, 5.82, 40.86], [1.91, 5.65, 41.1], [2.42, 6.38, 39.82], [-2.08, 2.11, 39.79], [-1.58, 2.82, 38.47], [1.92, 5.68, 38.49], [2.41, 6.38, 37.21], [-2.08, 2.12, 37.21], [0.41, 5.67, 35.92], [1.92, 5.68, 35.92], [2.41, 6.38, 34.63], [-2.08, 2.12, 34.63], [-1.59, 2.82, 33.35], [1.92, 5.68, 33.35], [2.41, 6.38, 32.06], [-2.08, 2.12, 32.06], [-1.58, 2.82, 30.8], [1.92, 5.67, 30.77], [2.41, 6.38, 29.46], [-2.09, 2.11, 29.47], [-1.48, 2.97, 28.41], [1.91, 5.66, 28.16], [0.52, 1.55, 40.86], [-6.09, 7.07, 41.1], [-5.58, 7.8, 39.82], [1.92, 3.53, 39.79], [2.41, 4.25, 38.47], [-6.08, 7.1, 38.49], [-5.59, 7.8, 37.21], [1.92, 3.54, 37.21], [0.41, 1.4, 35.92], [-6.08, 7.1, 35.92], [-5.59, 7.8, 34.63], [1.92, 3.54, 34.63], [2.41, 4.25, 33.35], [-6.08, 7.1, 33.35], [-5.59, 7.8, 32.06], [1.92, 3.54, 32.06], [2.42, 4.24, 30.79], [-6.08, 7.1, 30.77], [-5.58, 7.8, 29.45], [1.92, 3.53, 29.46], [2.52, 4.39, 28.38], [-6.1, 7.06, 28.15], [2.52, 4.4, 40.86], [-4.09, 9.92, 41.1], [-3.58, 10.65, 39.82], [-0.08, 0.69, 39.79], [0.42, 1.4, 38.47], [-4.08, 9.94, 38.49], [-3.59, 10.65, 37.21], [-0.08, 0.7, 37.21], [2.41, 4.25, 35.92], [-4.08, 9.94, 35.92], [-3.59, 10.65, 34.63], [-0.08, 0.7, 34.63], [0.41, 1.4, 33.35], [-4.08, 9.94, 33.35], [-3.59, 10.65, 32.06], [-0.08, 0.7, 32.06], [0.42, 1.4, 30.8], [-4.07, 9.94, 30.77], [-3.58, 10.65, 29.46], [-0.09, 0.69, 29.47], [0.52, 1.55, 28.4], [-4.09, 9.93, 28.16], [-5.48, 5.82, 40.86], [-4.09, 5.65, 41.1], [-3.58, 6.38, 39.82], [-4.08, 7.8, 39.79], [-3.58, 8.51, 38.47], [-4.08, 5.68, 38.49], [-3.59, 6.38, 37.21], [-4.08, 7.81, 37.21], [-5.59, 5.67, 35.92], [-4.08, 5.68, 35.92], [-3.59, 6.38, 34.63], [-4.08, 7.81, 34.63], [-3.59, 8.51, 33.35], [-4.08, 5.68, 33.35], [-3.59, 6.38, 32.06], [-4.08, 7.81, 32.06], [-3.58, 8.51, 30.8], [-4.08, 5.67, 30.77], [-3.59, 6.38, 29.46], [-4.09, 7.8, 29.46], [-3.48, 8.67, 28.41], [-4.09, 5.64, 28.14], [-3.48, 8.66, 40.86], [-2.09, 8.5, 41.1], [-1.58, 9.22, 39.82], [-6.08, 4.95, 39.79], [-5.58, 5.67, 38.47], [-2.08, 8.52, 38.49], [-1.59, 9.22, 37.21], [-6.08, 4.96, 37.21], [-3.59, 8.51, 35.92], [-2.08, 8.52, 35.92], [-1.59, 9.22, 34.63], [-6.08, 4.96, 34.63], [-5.59, 5.67, 33.35], [-2.08, 8.52, 33.35], [-1.59, 9.22, 32.06], [-6.08, 4.96, 32.06], [-5.58, 5.67, 30.8], [-2.08, 8.52, 30.78], [-1.59, 9.22, 29.46], [-6.08, 4.95, 29.47], [-5.48, 5.81, 28.4], [-2.1, 8.49, 28.18]], "relaxed_positions_A": [[-2.0, 8.16, 7.57], [-4.0, 7.14, 6.9], [-4.0, 5.71, 9.02], [-2.0, 9.85, 9.19], [-2.0, 8.52, 11.17], [-4.0, 7.21, 11.11], [-4.0, 5.69, 13.14], [-2.0, 9.83, 13.14], [-2.0, 8.53, 15.14], [-4.0, 7.24, 15.14], [-4.0, 5.69, 17.14], [-2.0, 9.83, 17.14], [-2.0, 8.53, 19.14], [-4.0, 7.24, 19.14], [-4.0, 5.7, 21.14], [-1.99, 9.82, 21.13], [-1.98, 8.58, 23.18], [-3.98, 7.27, 23.17], [-3.98, 5.35, 24.77], [-1.98, 9.68, 25.25], [-6.0, 8.16, 7.57], [-0.0, 1.45, 6.9], [0.0, 0.02, 9.02], [2.0, 4.16, 9.19], [-6.0, 8.52, 11.17], [0.0, 1.53, 11.11], [0.0, 0.0, 13.14], [2.0, 4.14, 13.14], [-6.0, 8.53, 15.14], [0.0, 1.55, 15.14], [0.0, 0.0, 17.14], [2.0, 4.14, 17.14], [-6.0, 8.53, 19.14], [0.0, 1.55, 19.14], [-3.99, 11.37, 21.13], [2.0, 4.12, 21.15], [2.0, 2.85, 23.2], [-0.0, 1.55, 23.15], [-4.0, 11.01, 24.75], [2.0, 3.97, 25.28], [-2.0, 2.47, 7.57], [-0.0, 7.14, 6.9], [0.0, 5.71, 9.02], [-2.0, 4.16, 9.19], [-2.0, 2.83, 11.17], [0.0, 7.21, 11.11], [0.0, 5.69, 13.14], [-2.0, 4.14, 13.14], [-2.0, 2.84, 15.14], [0.0, 7.24, 15.14], [0.0, 5.69, 17.14], [-2.0, 4.14, 17.14], [-2.0, 2.84, 19.14], [0.0, 7.24, 19.14], [0.01, 5.68, 21.12], [-2.0, 4.14, 21.11], [-1.99, 2.87, 23.13], [0.01, 7.25, 23.14], [0.0, 5.33, 24.73], [-1.99, 3.95, 25.2], [-3.48, 4.39, 40.93], [-2.1, 4.23, 41.17], [-1.59, 4.95, 39.89], [-2.09, 6.37, 39.86], [-1.59, 7.09, 38.54], [-2.08, 4.25, 38.56], [-1.59, 4.95, 37.28], [-2.08, 6.38, 37.28], [-3.59, 4.24, 35.99], [-2.08, 4.25, 35.99], [-1.59, 4.95, 34.7], [-2.08, 6.38, 34.7], [-1.59, 7.09, 33.42], [-2.08, 4.25, 33.42], [-1.59, 4.95, 32.13], [-2.08, 6.38, 32.13], [-1.59, 7.09, 30.86], [-2.08, 4.25, 30.85], [-1.59, 4.96, 29.52], [-2.09, 6.38, 29.54], [-1.49, 7.23, 28.47], [-2.09, 4.24, 28.26], [-1.48, 7.24, 40.93], [-0.1, 7.07, 41.17], [0.41, 7.8, 39.89], [-4.09, 3.53, 39.86], [-3.59, 4.24, 38.54], [-0.08, 7.09, 38.56], [0.41, 7.8, 37.28], [-4.08, 3.54, 37.28], [-1.59, 7.09, 35.99], [-0.08, 7.09, 35.99], [0.41, 7.8, 34.7], [-4.08, 3.54, 34.7], [-3.59, 4.24, 33.42], [-0.08, 7.09, 33.42], [0.41, 7.8, 32.13], [-4.08, 3.54, 32.13], [-3.58, 4.24, 30.85], [-0.09, 7.1, 30.84], [0.41, 7.81, 29.51], [-4.09, 3.53, 29.54], [-3.49, 4.39, 28.46], [-0.1, 7.07, 28.22], [-1.48, 2.97, 40.93], [-0.1, 2.8, 41.17], [0.41, 3.53, 39.89], [-0.09, 4.95, 39.86], [0.41, 5.66, 38.54], [-0.08, 2.83, 38.56], [0.41, 3.53, 37.28], [-0.08, 4.96, 37.28], [-1.59, 2.82, 35.99], [-0.08, 2.83, 35.99], [0.41, 3.53, 34.7], [-0.08, 4.96, 34.7], [0.41, 5.66, 33.42], [-0.08, 2.83, 33.42], [0.41, 3.53, 32.13], [-0.08, 4.96, 32.13], [0.41, 5.67, 30.85], [-0.08, 2.83, 30.84], [0.42, 3.54, 29.5], [-0.09, 4.96, 29.54], [0.51, 5.81, 28.47], [-0.1, 2.81, 28.23], [0.52, 5.81, 40.93], [1.9, 5.65, 41.17], [2.41, 6.38, 39.89], [-2.09, 2.11, 39.86], [-1.59, 2.82, 38.54], [1.92, 5.67, 38.56], [2.41, 6.38, 37.28], [-2.08, 2.12, 37.28], [0.41, 5.66, 35.99], [1.91, 5.67, 35.99], [2.41, 6.38, 34.7], [-2.08, 2.12, 34.7], [-1.59, 2.82, 33.42], [1.91, 5.67, 33.42], [2.41, 6.38, 32.13], [-2.08, 2.12, 32.13], [-1.59, 2.82, 30.85], [1.92, 5.68, 30.84], [2.42, 6.38, 29.51], [-2.09, 2.11, 29.53], [-1.49, 2.97, 28.46], [1.9, 5.66, 28.23], [0.52, 1.55, 40.93], [-6.1, 7.07, 41.17], [-5.59, 7.8, 39.89], [1.91, 3.53, 39.86], [2.41, 4.24, 38.54], [-6.08, 7.09, 38.56], [-5.59, 7.8, 37.28], [1.91, 3.54, 37.28], [0.41, 1.4, 35.99], [-6.08, 7.09, 35.99], [-5.59, 7.8, 34.7], [1.91, 3.54, 34.7], [2.41, 4.24, 33.42], [-6.08, 7.09, 33.42], [-5.59, 7.8, 32.13], [1.91, 3.54, 32.13], [2.41, 4.25, 30.85], [-6.08, 7.1, 30.84], [-5.59, 7.8, 29.5], [1.91, 3.53, 29.52], [2.51, 4.38, 28.43], [-6.1, 7.06, 28.23], [2.52, 4.39, 40.93], [-4.1, 9.91, 41.17], [-3.59, 10.64, 39.89], [-0.09, 0.68, 39.86], [0.41, 1.4, 38.54], [-4.08, 9.94, 38.56], [-3.59, 10.64, 37.28], [-0.08, 0.69, 37.28], [2.41, 4.24, 35.99], [-4.08, 9.94, 35.99], [-3.59, 10.64, 34.7], [-0.08, 0.69, 34.7], [0.41, 1.4, 33.42], [-4.08, 9.94, 33.42], [-3.59, 10.64, 32.13], [-0.08, 0.69, 32.13], [0.41, 1.4, 30.85], [-4.08, 9.94, 30.84], [-3.59, 10.65, 29.51], [-0.09, 0.69, 29.54], [0.51, 1.54, 28.46], [-4.09, 9.92, 28.23], [-5.48, 5.81, 40.93], [-4.1, 5.65, 41.17], [-3.59, 6.38, 39.89], [-4.09, 7.79, 39.86], [-3.59, 8.51, 38.54], [-4.08, 5.67, 38.56], [-3.59, 6.38, 37.28], [-4.08, 7.8, 37.28], [-5.59, 5.66, 35.99], [-4.08, 5.67, 35.99], [-3.59, 6.38, 34.7], [-4.08, 7.8, 34.7], [-3.59, 8.51, 33.42], [-4.08, 5.67, 33.42], [-3.59, 6.38, 32.13], [-4.08, 7.8, 32.13], [-3.59, 8.51, 30.85], [-4.08, 5.67, 30.84], [-3.59, 6.38, 29.51], [-4.09, 7.8, 29.53], [-3.49, 8.66, 28.46], [-4.1, 5.65, 28.21], [-3.48, 8.66, 40.93], [-2.1, 8.49, 41.17], [-1.59, 9.22, 39.89], [-6.09, 4.95, 39.86], [-5.59, 5.66, 38.54], [-2.08, 8.52, 38.56], [-1.59, 9.22, 37.28], [-6.08, 4.96, 37.28], [-3.59, 8.51, 35.99], [-2.08, 8.51, 35.99], [-1.59, 9.22, 34.7], [-6.08, 4.96, 34.7], [-5.59, 5.66, 33.42], [-2.08, 8.51, 33.42], [-1.59, 9.22, 32.13], [-6.08, 4.96, 32.13], [-5.59, 5.67, 30.85], [-2.09, 8.52, 30.85], [-1.59, 9.23, 29.51], [-6.09, 4.96, 29.54], [-5.49, 5.8, 28.45], [-2.1, 8.49, 28.25]], "largest_force_eV_per_A": 0.189}, "run_times": ["structure search with the learned potential PET-MAD and D3 (236 atoms): 644 s on 16 vCPUs (Intel Xeon).", "r²SCAN+rVV10 potentials and edges of a bulk crystal in our DFT code, 2 runs (2 to 4 atoms): 5 s each on 16 vCPUs (AMD EPYC).", "HSE06 band edges of a bulk crystal in our DFT code, 2 runs (2 to 4 atoms): 6 to 7 s each on 16 vCPUs (AMD EPYC).", "r²SCAN+rVV10 relaxation of a slab in our DFT code, 6 runs (60 to 236 atoms): 34 to 2,072 s each on 16 vCPUs (AMD EPYC, Intel Xeon).", "r²SCAN+rVV10 single point of a slab in our DFT code, 5 runs (60 to 236 atoms): 30 to 164 s each on 16 vCPUs (AMD EPYC, Intel Xeon)."]}